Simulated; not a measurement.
{"series": "The size of an interstitial Be in crystals with a gap, at the charge +2", "what_changes": "the host", "about": "These values are gathered from the members' own records, and the series may have further members that aren't given here. A pair of members is compared in the methods that have both. The methods disagree on it if two put it in opposite orders, each by more than any stated margin, and it's otherwise too close to tell if one is within that margin. Signs are counted likewise. A percentage is null where the mean size is within the margin. Agreement between methods doesn't show that they're right.", "quantities": [{"quantity": "the relaxation volume with the Fermi level tied to the conduction band's edge, in Å³", "methods_and_checks": ["Plane-wave PAW DFT, from supercells' stresses, with each method on its own lattice. Against measurements, and as a share of their mean size, HSE06 missed the volumes of 12 dopants in Si, Ge, GaAs and diamond by 20% on average, the pressure shifts of 16 levels in Si, Ge, GaAs and InP by 19%, and the traceless dipoles of 6 defects in Si and diamond by 26%, with every clear sign right. Most of those levels' shifts are largely the band's own. No other host was checked, and so no oxide or nitride."], "members": [{"member": "silicon", "HSE06": -1.9, "DD-r²SCAN": -1.6, "r²SCAN": -1.7}, {"member": "wurtzite GaN", "HSE06": 19.3, "DD-r²SCAN": 18.9, "r²SCAN": 19.0}], "agreement": {"margin": 0.7, "all methods": {"on_each_member's_sign": {"agree": 2, "disagree": 0}, "on_each_pair's_order": {"agree": 1, "disagree": 0}}, "DD-r²SCAN against HSE06": {"on_each_member's_sign": {"agree": 2, "disagree": 0}, "on_each_pair's_order": {"agree": 1, "disagree": 0}, "mean_difference": -0.05, "mean_absolute_difference_as_percent_of_the_mean_size": 3.3, "mean_absolute_difference_in_changes_between_members_as_percent_of_their_mean_size": 3.3}, "r²SCAN against HSE06": {"on_each_member's_sign": {"agree": 2, "disagree": 0}, "on_each_pair's_order": {"agree": 1, "disagree": 0}, "mean_difference": -0.05, "mean_absolute_difference_as_percent_of_the_mean_size": 2.4, "mean_absolute_difference_in_changes_between_members_as_percent_of_their_mean_size": 2.4}}}]}